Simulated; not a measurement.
{"formula": "MoO3", "space_group": "P-1", "property": "effective masses", "method": {"name": "r²SCAN without spin–orbit coupling or phonons, as the bare bands' conductivity masses, averaged over each edge's carriers at 300 K", "program": "The DFT code and BoltzTraP2 26.3.1", "known_error": "In our tests against HSE06 with spin–orbit coupling, r²SCAN's mean masses were 8% off for the electrons of 12 semiconductors and 13% off for the holes of nine, which were mostly too light."}, "notes": ["A carrier's mass is the harmonic mean over directions.", "The distance to the next band is the least at one k-point, among the states within 0.1 eV of the edge.", "Values are capped at 50 mₑ. A heavier mass is only rough, and the interpolation's noise can make it far too light.", "The remaining notes are on the crystal's structure and ground state.", "The gap in r²SCAN is typically 20 to 30% too narrow, by our tests."], "values": {"electron_mass_mₑ": 0.82, "electron_masses_by_direction_mₑ": {"at 6° from a": 0.47, "at 6° from the normal to the ac plane": 0.67, "along c": 28}, "electron_density_of_states_mass_mₑ": 2.3, "effective_density_of_conduction_states_at_300_K_per_cm3": 8.5e+19, "conduction_bottom_at": "Γ", "distance_to_the_next_conduction_band_eV": 0.0, "hole_mass_mₑ": 2.8, "hole_masses_by_direction_mₑ": {"at 3° from b": 1.4, "at 3° from the normal to the bc plane": 3.3, "normal to the ab plane": "over 50"}, "hole_density_of_states_mass_mₑ": 5.5, "effective_density_of_valence_states_at_300_K_per_cm3": 3.2e+20, "valence_top_at": "Γ", "distance_to_the_next_valence_band_eV": 0.0}, "structure": {"cell": {"a": 7.243, "b": 7.555, "c": 7.821, "alpha": 88.72, "beta": 88.91, "gamma": 88.82}, "sites": [["Mo", "2i", 0.2589, 0.0384, 0.288], ["Mo", "2i", 0.2493, 0.5331, 0.7085], ["Mo", "2i", 0.2508, 0.5419, 0.2129], ["Mo", "2i", 0.241, 0.0296, 0.7925], ["O", "2i", 0.0009, 0.9649, 0.7881], ["O", "2i", 0.0023, 0.4635, 0.2842], ["O", "2i", 0.2072, 0.0506, 0.5031], ["O", "2i", 0.2109, 0.5518, 0.9967], ["O", "2i", 0.2141, 0.2599, 0.7871], ["O", "2i", 0.2102, 0.7604, 0.2763], ["O", "2i", 0.2872, 0.2598, 0.224], ["O", "2i", 0.2891, 0.7605, 0.7133], ["O", "2i", 0.2889, 0.4838, 0.4968], ["O", "2i", 0.2917, 0.9825, 0.0032], ["O", "2i", 0.4975, 0.4634, 0.7884], ["O", "2i", 0.4993, 0.9641, 0.2924]], "relaxed_in": "r²SCAN", "starting_structure": "a guess, made by putting other elements into another crystal's structure, and relaxing or resizing it with learned potentials"}, "ground_state": {"method": "r²SCAN", "program": "dft", "energy_above_hull_meV_per_atom": 0, "magnetic_order": "none"}, "notes_on_the_results": {"notes": ["Holes, whose edge lies at Γ: 1.35 mₑ at 3° from b, 3.32 at 3° from the normal to the bc plane and 71 normal to the ab plane, with a harmonic mean of 2.84. Their density-of-states mass, with all bands and valleys, is 5.48 mₑ. At the edge's own wavevector, the next band lies 0.05 eV lower. Among the states within 0.1 eV of the edge, that vertical distance falls to zero."]}, "run_times": {"this_property": ["r²SCAN single point with band energies, 6 runs (32 atoms, 24 k-points): from 7 s (bands at 1 k-point) to 62 s (bands at 320 k-points) on 16 vCPUs, summing to 3.4 min.", "BoltzTraP2, band interpolation and Boltzmann transport (32 atoms, 12 bands, 587 irreducible k-points): 7 s on 4 vCPUs (Intel Xeon).", "Together these used 55 vCPU-minutes."]}}